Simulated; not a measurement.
{"subject": "Segregation of Ti to the Σ11 (332)[1-10] symmetric tilt boundary of Al (fcc)", "series": ["Guests at the Σ11 (332)[1-10] symmetric tilt boundary of Al (fcc), in which the guest changes", "Ti at the grain boundaries of Al (fcc), in which the boundary changes", "Ti at the Σ11 (332)[1-10] symmetric tilt boundary of fcc metals, in which the host changes"], "method": "Plane-wave PAW r²SCAN, at a cutoff of 360 eV, with no spin–orbit coupling, zero-point energy or entropy. The periodic cell has 204 sites and one guest for every 1.12 nm² of the boundary, 8.5 Å from its images. Its size is fixed, and its second boundary, whose atoms are held, is 14.8 Å away. The learned potential PET-MAD proposed forms at the boundary from 24 starts. r²SCAN relaxed 6 of those forms, mostly the likeliest to be lowest. The perfect crystal, in a cell of 256 sites, was searched likewise. The starts had the guest both on sites and in holes, and an atom that it replaces goes to the perfect crystal. A guest beside a vacancy wasn't tried, and a large one may lie lower there. Relaxations ran to 0.015 eV/Å, looser than the program's default, on 3 k-points with a Gaussian smearing of 0.25 eV. Each energy is a single point on 17 k-points, at a smearing of 0.15 eV, with a search for lower electronic states, extrapolated to no smearing. In those the program solves a few k-points and interpolates to the rest, which isn't its default, and the search's trials take a coarser mesh. The other cells' meshes are about as dense. The other methods are such single points on r²SCAN's lowest structures, scaled to their own volume of Al: PBEsol (330 eV, lengths × 1.0048) and RPBE (330 eV, lengths × 1.0177). Neighbours are an element's atoms up to 1.25 times as far as its nearest. A segregation energy is a form's energy less that of the guest's lowest form in the perfect crystal, so a negative one means that the boundary binds it. Whether the guest would dissolve or precipitate isn't tested.", "known_errors": "In our tests on 14 cases in metals, twice the area moved the lowest segregation energy by 0.04 eV on average (6% of the mean size, and at most 0.20 eV), and the change in the work of separation by 0.05 eV on average (5% of the mean size, and at most 0.39 eV). Harder searches on other potentials found a form over 0.05 eV lower, in the bulk or at the boundary, in none of 40 random cases, and on the faces in 1 of 40.", "lab_check": "This sort missed its lab check, of segregation energies in metals. Differences between guests' enthalpies in one metal were off by 0.43 eV, or 139% of their measured size. The median of three of our higher-energy boundaries stood for a polycrystal. Ours is the lowest site's energy at 0 K, while a measurement is made hot, and averages over many sites.", "clean_boundary": {"method": "r²SCAN", "crystal": "fcc", "sigma": 11, "disorientation_deg": 50.48, "energy_J_m2": 0.542, "excess_volume_A": 0.36, "work_of_separation_J_m2": 1.48, "roomiest_hole_radius_A": 2.29, "roomiest_hole_radius_in_the_bulk_A": 2.0, "repeat_in_coincidence_cells": 1, "found_by": "A search of 1,744 trials on interatomic potentials, ranked by the learned PET-MAD, varied the grains' slide, the boundary's number of atoms and its repeat, at the crystal's composition. r²SCAN relaxed the lowest candidates, and this is the lowest of those that ended soundly, or the simplest that ties with it."}, "doubts": ["Some of these results are doubtful; see the notes after them."], "in_the_perfect_crystal": [{"form": "in place of Al", "r²SCAN": {"site_without_the_guest": {"neighbours": "12 Al at a mean 2.82 Å", "Voronoi_volume_A3": 15.9}, "guest_to_neighbours_A": {"Al": [2.8, 2.8, 2.8, 2.8, 2.8, 2.8, 2.8, 2.8, 2.8, 2.8, 2.81, 2.81]}, "guest_Voronoi_volume_A3": 15.6, "largest_move_of_the_host_A": 0.03, "guest_Bader_charge_e": 0.91}}], "at_the_boundary": [{"form": "in place of Al, 1.7 Å from the plane", "such_places_per_nm2": 5.34, "r²SCAN": {"site_without_the_guest": {"neighbours": "12 Al at a mean 2.83 Å", "Voronoi_volume_A3": 16.0}, "guest_to_neighbours_A": {"Al": [2.71, 2.71, 2.79, 2.8, 2.81, 2.81, 2.81, 2.82, 2.82, 2.85, 2.85, 2.9]}, "guest_Voronoi_volume_A3": 15.6, "largest_move_of_the_host_A": 0.11, "guest_Bader_charge_e": 0.9, "segregation_energy_eV": -0.11}}, {"form": "in place of Al, 3.4 Å from the plane (the tightest site)", "such_places_per_nm2": 5.34, "r²SCAN": {"site_without_the_guest": {"neighbours": "12 Al at a mean 2.82 Å", "Voronoi_volume_A3": 15.9}, "guest_to_neighbours_A": {"Al": [2.75, 2.75, 2.78, 2.78, 2.79, 2.79, 2.8, 2.8, 2.81, 2.81, 2.82, 2.92]}, "guest_Voronoi_volume_A3": 15.5, "largest_move_of_the_host_A": 0.14, "guest_Bader_charge_e": 0.9, "segregation_energy_eV": -0.05}}, {"form": "in place of Al, 0.6 Å from the plane", "such_places_per_nm2": 5.34, "r²SCAN": {"site_without_the_guest": {"neighbours": "12 Al at a mean 2.88 Å", "Voronoi_volume_A3": 17.0}, "guest_to_neighbours_A": {"Al": [2.77, 2.77, 2.78, 2.78, 2.82, 2.82, 2.87, 2.88, 2.88, 2.89, 2.89, 2.93]}, "guest_Voronoi_volume_A3": 16.3, "largest_move_of_the_host_A": 0.18, "guest_Bader_charge_e": 0.93, "segregation_energy_eV": -0.04}}, {"form": "in place of Al, 3.8 Å from the plane", "such_places_per_nm2": 5.34, "r²SCAN": {"site_without_the_guest": {"neighbours": "12 Al at a mean 2.83 Å", "Voronoi_volume_A3": 16.0}, "guest_to_neighbours_A": {"Al": [2.78, 2.79, 2.8, 2.8, 2.81, 2.81, 2.81, 2.81, 2.82, 2.82, 2.82, 2.83]}, "guest_Voronoi_volume_A3": 15.6, "largest_move_of_the_host_A": 0.2, "guest_Bader_charge_e": 0.9, "segregation_energy_eV": 0.03}}, {"form": "in place of Al, 1.9 Å from the plane (the roomiest site)", "such_places_per_nm2": 5.34, "r²SCAN": {"site_without_the_guest": {"neighbours": "11 Al at a mean 2.88 Å", "Voronoi_volume_A3": 18.0}, "guest_to_neighbours_A": {"Al": [2.81, 2.81, 2.82, 2.82, 2.82, 2.83, 2.89, 2.9, 2.93, 2.93, 2.99, 3.38]}, "guest_Voronoi_volume_A3": 17.6, "largest_move_of_the_host_A": 0.12, "guest_Bader_charge_e": 0.97, "segregation_energy_eV": 0.14}}, {"form": "in place of Al, 3.0 Å from the plane", "such_places_per_nm2": 5.34, "r²SCAN": {"site_without_the_guest": {"neighbours": "12 Al at a mean 2.84 Å", "Voronoi_volume_A3": 16.2}, "guest_to_neighbours_A": {"Al": [2.68, 2.79, 2.79, 2.81, 2.81, 2.81, 2.82, 2.82, 2.85, 2.85, 2.88, 2.89]}, "guest_Voronoi_volume_A3": 15.8, "largest_move_of_the_host_A": 0.13, "guest_Bader_charge_e": 0.91, "segregation_energy_eV": 0.15}}], "lowest_form": {"segregation_energy_eV": {"r²SCAN": -0.11, "PBEsol": -0.05, "RPBE": -0.05}, "agreement": "In r²SCAN the boundary binds the guest. In PBEsol and RPBE the value is within 0.05 eV of zero. They span 0.06 eV, or 55% of the largest."}, "cohesion": {"method": "The cell is parted at the weakest cut that was found for the clean boundary (others may be as weak) by 13 Å of vacuum, with a dipole correction, and relaxed. The change in the work of separation is the guest's energy on the faces less that in its lowest form at the boundary (Rice and Wang's measure), so a positive one strengthens it and a negative one embrittles it. This is ideal brittle parting, with no plasticity, and it matters only as far as the guest gathers there. r²SCAN relaxed 4 of the potential's forms on the faces.", "lab_check": "This sort passed its lab check, of the sign of a guest's effect on cohesion in metals. Most of those measurements are loose, and the size of the change is unchecked.", "with_the_guest_in_its_lowest_form_on_or_just_under_either_face": {"form": "in place of Al, 1.9 Å beneath the outermost plane of a face", "r²SCAN": {"site_without_the_guest": {"neighbours": "11 Al at a mean 2.84 Å", "Voronoi_volume_A3": 17.9}, "guest_to_neighbours_A": {"Al": [2.79, 2.8, 2.81, 2.81, 2.81, 2.81, 2.81, 2.82, 2.84, 2.84, 2.84]}, "guest_Voronoi_volume_A3": 17.4, "largest_move_of_the_host_A": 0.15, "guest_Bader_charge_e": 0.93, "change_in_work_function_eV": -0.03, "segregation_energy_eV": 0.03}, "change_in_work_of_separation_eV_per_guest": {"r²SCAN": 0.13, "PBEsol": 0.17, "RPBE": 0.16}, "at_this_coverage": {"r²SCAN": {"J_m2": 0.02, "percent_of_the_clean_work": 1.3}}, "agreement": "The methods agree on the sign. In r²SCAN, PBEsol and RPBE it raises the work of separation of the boundary. They span 0.04 eV, or 24% of the largest."}, "with_the_guest_left_where_that_cut_finds_it": {"form": "in place of Al, 1.2 Å beneath the outermost plane of a face, though open to the vacuum", "r²SCAN": {"site_without_the_guest": {"neighbours": "9 Al at a mean 2.81 Å"}, "guest_to_neighbours_A": {"Al": [2.76, 2.76, 2.76, 2.77, 2.77, 2.77, 2.77, 2.82, 2.82]}, "largest_move_of_the_host_A": 0.13, "guest_Bader_charge_e": 0.9, "change_in_work_function_eV": -0.02, "segregation_energy_eV": 0.44}, "change_in_work_of_separation_eV_per_guest": {"r²SCAN": 0.55, "PBEsol": 0.58, "RPBE": 0.5}, "at_this_coverage": {"r²SCAN": {"J_m2": 0.08, "percent_of_the_clean_work": 5.3}}, "agreement": "The methods agree on the sign. In r²SCAN, PBEsol and RPBE it raises the work of this parting, which isn't the easiest. They span 0.08 eV, or 14% of the largest."}}, "structure": {"about": "The lowest form at the boundary, relaxed in r²SCAN, in Å, from the guest outwards. The boundary is normal to z.", "cell": [[8.474, 0.0, 0.0], [0.0, 13.249, 0.0], [0.0, 0.0, 29.687]], "atoms": "Ti 0.00 0.00 0.00; Al -1.42 0.53 2.24; Al 1.43 0.53 2.24; Al 0.00 -1.28 -2.48; Al -2.80 -0.07 -0.05; Al 1.40 1.14 -2.15; Al -1.41 1.14 -2.15; Al 2.81 -0.07 -0.05; Al -1.39 2.43 0.33; Al 1.40 2.43 0.34; Al 1.41 -2.47 -0.21; Al -1.41 -2.47 -0.20; Al 0.01 -1.85 2.24; Al 0.00 3.60 -1.77; Al 2.83 -1.30 -2.54; Al -2.84 -1.30 -2.54; Al -2.83 -1.90 2.30; Al 2.85 -1.90 2.30; Al 0.00 1.78 4.22; Al -4.23 0.51 2.23; Al 0.01 4.75 0.96; Al -2.82 3.55 -1.76; Al 1.41 -0.74 4.60; Al -1.41 -0.74 4.60; Al 2.83 3.55 -1.76; Al -0.01 2.35 -4.28; Al 4.24 1.12 -2.16; Al 1.40 -0.07 -4.68; Al -4.23 2.43 0.36; Al 0.00 -4.81 -0.90; Al -1.42 -0.07 -4.68; Al -4.23 -2.48 -0.20; Al 1.41 -3.63 -3.00; Al -1.42 -3.63 -3.00; Al -1.40 -4.17 2.88; Al 1.41 -4.17 2.89; Al 2.83 1.79 4.18; Al -2.83 1.79 4.18; Al -1.40 4.08 3.45; Al 1.42 4.08 3.45; Al -2.82 4.74 0.99; Al 2.84 4.74 0.99; Al 2.81 2.34 -4.29; Al -2.82 -4.81 -0.91; Al 2.83 -4.81 -0.91; Al -2.83 2.34 -4.29; Al -0.02 -2.45 -5.13; Al 0.00 -3.09 5.03; Al -1.42 5.93 -1.35; Al 1.42 5.94 -1.35; Al 4.24 -0.74 4.62; Al 1.40 4.77 -3.91; Al -1.42 4.77 -3.91; Al 4.23 -0.07 -4.72; Al -1.40 -6.10 1.04; Al 1.43 -6.09 1.04; Al 4.23 -3.66 -3.01; Al 2.81 -2.46 -5.14; Al -2.84 -2.46 -5.14; Al -2.82 -3.09 5.03; Al 2.82 -3.09 5.04; Al -4.24 -4.21 2.93; Al -0.01 0.52 6.71; Al -4.23 4.10 3.46; Al -0.02 1.16 -6.85; Al -0.01 -6.05 -3.43; Al 1.41 2.96 6.28; Al -1.43 2.96 6.27; Al 2.82 0.53 6.70; Al -2.83 0.53 6.70; Al 0.01 6.55 3.31; Al -4.24 5.90 -1.33; Al 4.23 4.76 -3.90; Al -4.23 -6.08 1.04; Al 1.40 3.55 -6.43; Al -1.43 3.55 -6.43; Al 2.80 1.16 -6.86; Al 1.38 -1.24 -7.27; Al 1.39 -4.87 -5.55; Al -1.44 -1.24 -7.27; Al -2.85 1.16 -6.86; Al -1.43 -4.87 -5.55; Al 2.82 -6.07 -3.43; Al -2.83 -6.07 -3.43; Al 1.40 -1.88 7.18; Al -1.42 -1.88 7.18; Al -0.01 5.31 5.79; Al -2.81 6.54 3.31; Al 1.41 -5.50 5.43; Al 2.83 6.54 3.31; Al -1.42 -5.50 5.43; Al 4.23 2.96 6.28; Al 2.81 5.31 5.79; Al -2.83 5.31 5.79; Al 4.22 3.55 -6.43; Al -0.02 5.97 -6.01; Al 4.21 -1.25 -7.27; Al -0.03 -3.66 -7.67; Al 4.22 -4.88 -5.55; Al 4.23 -1.89 7.18; Al -0.01 -4.30 7.57; Al 4.23 -5.50 5.44; Al 2.81 5.97 -6.02; Al -2.84 5.97 -6.01; Al 2.79 -3.66 -7.67; Al -2.85 -3.66 -7.67; Al 1.39 1.74 8.82; Al -1.43 1.74 8.82; Al 2.81 -4.30 7.57; Al -2.83 -4.30 7.57; Al -0.02 -0.67 9.29; Al -0.02 4.15 8.40; Al -0.03 -0.05 -9.40; Al 1.38 2.39 -9.04; Al -1.44 2.39 -9.04; Al 2.81 -0.66 9.29; Al -2.84 -0.66 9.29; Al -0.03 4.75 -8.56; Al 2.80 4.15 8.41; Al -2.85 4.16 8.40; Al 2.79 -0.05 -9.40; Al -2.86 -0.05 -9.40; Al 4.22 1.74 8.83; Al 2.80 4.75 -8.56; Al -2.86 4.75 -8.56; Al 1.37 -2.47 -9.81; Al -1.45 -2.47 -9.81; Al 1.38 -6.07 -8.13; Al -1.45 -6.07 -8.13; Al 4.21 2.39 -9.04; Al 1.39 -3.08 9.71; Al -1.43 -3.08 9.71; Al 1.40 6.54 7.97; Al -1.43 6.54 7.97; Al 4.20 -2.47 -9.82; Al 4.20 -6.06 -8.13; Al 4.22 -3.08 9.71; Al 4.22 6.54 7.97; Al -0.04 -4.82 -10.24; Al -0.03 2.95 10.94; Al 1.38 0.55 11.40; Al -1.45 0.55 11.40; Al -0.03 -5.47 10.14; Al 2.79 -4.82 -10.24; Al 1.37 1.15 -11.52; Al -1.46 1.15 -11.52; Al 2.80 2.95 10.94; Al -2.87 -4.82 -10.24; Al -2.86 2.95 10.94; Al 2.80 -5.47 10.14; Al -2.85 -5.48 10.14; Al -0.05 3.61 -11.35; Al 1.38 5.37 10.55; Al -1.44 5.37 10.55; Al -0.03 -1.89 11.83; Al -0.05 -1.35 -11.93; Al 4.20 0.55 11.40; Al 2.78 3.61 -11.35; Al -2.87 3.61 -11.35; Al 1.37 5.92 -10.64; Al -1.45 5.92 -10.64; Al 2.79 -1.89 11.83; Al 4.19 1.15 -11.52; Al -2.86 -1.89 11.83; Al 2.78 -1.35 -11.93; Al -2.87 -1.35 -11.93; Al 4.21 5.37 10.54; Al 4.20 5.92 -10.64; Al 1.38 -4.25 12.32; Al -1.44 -4.25 12.32; Al 1.37 -3.67 -12.57; Al -1.46 -3.67 -12.57; Al -0.04 1.80 13.51; Al 4.21 -4.24 12.31; Al 4.19 -3.67 -12.57; Al 1.37 4.15 13.09; Al -0.05 0.53 -13.80; Al -1.45 4.15 13.09; Al 2.79 1.80 13.51; Al -2.87 1.80 13.51; Al 1.37 -0.70 13.92; Al -0.05 -6.09 -12.61; Al -1.45 -0.70 13.92; Al 2.78 0.53 -13.80; Al -2.87 0.53 -13.80; Al 1.37 2.96 -13.84; Al -1.46 2.96 -13.84; Al -0.03 6.57 12.68; Al 2.78 -6.09 -12.61; Al -2.87 -6.09 -12.61; Al 4.20 4.15 13.09; Al 2.79 6.57 12.68; Al 4.20 -0.70 13.92; Al -2.86 6.57 12.68; Al 4.19 2.96 -13.84; Al -0.05 -3.02 14.63; Al 2.78 -3.02 14.63; Al -2.87 -3.02 14.63; Al -0.05 5.27 -14.48; Al 2.78 5.27 -14.48; Al -2.87 5.27 -14.48; Al 1.37 -5.47 14.80; Al -1.46 -5.47 14.80; Al 4.19 -5.47 14.80"}, "notes_on_the_results": {"doubts": ["In our tests transition metals in aluminium still felt their images in cells of this size, so the values may be off by about 0.1 eV, which can be all of a weak binding."]}, "run_times": ["relaxations with the learned potential PET-MAD, which propose the guest's sites, 3 runs (204 to 256 atoms): 259 to 391 s each on 16 vCPUs (AMD EPYC, Intel Xeon).", "r²SCAN relaxation, 18 runs (204 to 257 atoms): 46 to 487 s each on 8 vCPUs (AMD EPYC, AMD EPYC 9755, Intel Xeon).", "r²SCAN single point, with a search for lower electronic states, in the DFT code (256 atoms): 18 s on one H200.", "r²SCAN single point, with a search for lower electronic states, in the DFT code (256 atoms): 140 s on 32 vCPUs (AMD EPYC).", "PBEsol stresses of the perfect crystal, for its lattice, in the DFT code (1 atoms): 4 s on 16 vCPUs (AMD EPYC).", "PBEsol single point, with a search for lower electronic states, in the DFT code, 5 runs (204 to 256 atoms): 14 to 31 s each on one H100.", "RPBE stresses of the perfect crystal, for its lattice, in the DFT code (1 atoms): 4 s on 16 vCPUs (AMD EPYC).", "RPBE single point, with a search for lower electronic states, in the DFT code, 5 runs (204 to 256 atoms): 14 to 24 s each on one H100.", "r²SCAN single point, with a search for lower electronic states, in the DFT code, 7 runs (204 atoms): 252 to 447 s each on 16 vCPUs (AMD EPYC, Intel Xeon, Intel Xeon 6975P-C).", "PBEsol single point, with a search for lower electronic states, in the DFT code, 2 runs (204 atoms): 178 to 186 s each on 16 vCPUs (AMD EPYC).", "RPBE single point, with a search for lower electronic states, in the DFT code, 2 runs (204 atoms): 180 to 233 s each on 16 vCPUs (AMD EPYC, Intel Xeon).", "r²SCAN single point, with a search for lower electronic states, in the DFT code, in which at least one calculation stopped for want of memory: 108 s on 16 vCPUs (AMD EPYC).", "r²SCAN single point, with a search for lower electronic states, in the DFT code, 4 runs (204 atoms): 26 to 53 s each on one H100."]}